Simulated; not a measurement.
{"material": "Pnma YF₃(111) on F-43m ThNiSn(110)", "family": "junctions of semiconductors and insulators", "design": {"substrate": "ThNiSn", "film": "YF3", "fit": 1}, "method": "One abrupt interface between two stoichiometric slabs in vacuum, at 0 K, with the film strained to the substrate. Indices are on the axes of each space group's standard setting. Each crystal was relaxed beforehand in r²SCAN+rVV10 in VASP. The learned potential PET-MAD ranked its faces and endings, and with D3 chose the arrangement, and but for magnetic metals and some other magnets set the film's thinning and inner displacements and each slab's far face, which DFT holds as they are. r²SCAN+rVV10 in our DFT code (PAW, 480 eV, dipole correction) relaxed up to 6 Å on each side of the interface, and the same atoms of each slab alone, for up to three pairs of endings. The values are those of the pair with the highest work of separation less the cost of its two cuts, which is the potential's less what the bare slabs gain in DFT. Band edges are those of the unstrained bulk crystals in HSE06, plus any spin–orbit shift from r²SCAN in VASP, lined up by the atoms' potentials in each slab's middle, and followed to the interface along any field there.", "check_against_measurements": {"summary": "The valence offsets were compared with published measurements on 103 pairs, whatever face was measured, and the conduction offsets on 40, many of them derived from measured gaps. They were 0.91 and 0.93 eV off (root mean square). Half of the valence offsets were within 0.38 eV, but 19 missed by over 1 eV, and the worst by 3.9 eV. Sorted afterwards, those with a face that is said to be made neutral by a partly filled plane, or with a warning of a field, did no better than predicting no change, and those with a gap of over 6 eV were about 1.2 eV off. The work and the dipole are unchecked. About a fifth of the library was added after this comparison: most of its magnets, ordered alloys and semimetals, every crystal of over 24 atoms, and those with Pr, Nd or a noble gas.", "properties": {"valence offset": {"bar": "missed, with a mean error in a change of 0.92 eV, against a bar of 0.35 and 1.76 for predicting no change", "least_change_taken_as_resolved": "0.95 eV"}, "conduction offset": {"bar": "missed, with a mean error in a change of 0.70 eV, against a bar of 0.35 and 1.42 for predicting no change", "least_change_taken_as_resolved": "0.95 eV"}}}, "known_limit": "Our DFT code often warns that a k-mesh, which is shifted off Γ, lacks the crystal's symmetry. For 107 bulk crystals with that warning, the HSE06 gaps were within 0.1 eV of VASP's. Its effect on the slabs is untested.", "warnings": ["Nothing tests how far the two crystals would react in time, or whether this interface could be grown. Other faces, endings or oxygen contents can give very different values."], "caution": "Some of these results are doubtful; see the notes after them.", "substrate": {"formula": "ThNiSn", "space_group": "F-43m", "lattice_lengths_A": [6.542, 6.542, 6.542], "face": "(110)", "cells_in_the_ending": 1, "outer_planes_before_relaxing": "ThNiSn, ThNiSn at 2.3 Å", "on_the_relaxed_bare_face": "each element's outermost atom lies at a depth of 0.0 Å for Sn, 0.1 Å for Th and 0.3 Å for Ni", "hse06_gap_eV": 0.23, "r2scan_rvv10_gap_without_spin_orbit_coupling_eV": 0.43, "spin_orbit_coupling_included": true, "bare_ionisation_energy_eV": 3.73, "bare_electron_affinity_eV": 3.5}, "film": {"formula": "YF3", "space_group": "Pnma", "lattice_lengths_A": [6.37, 6.835, 4.34], "face": "(111)", "cells_in_the_ending": 1, "outer_planes_before_relaxing": "F, F₃ at 0.5 Å, YF₂ at 1.1 Å, Y at 1.4 Å (the cut goes through a plane of F₂, and leaves it partly filled, with F)", "on_the_relaxed_bare_face": "each element's outermost atom lies at a depth of 0.0 Å for F and 1.0 Å for Y", "note": "The lattice lengths are the unstrained crystal's, and the bare levels the strained film's.", "hse06_gap_eV": 10.31, "r2scan_rvv10_gap_without_spin_orbit_coupling_eV": 8.72, "spin_orbit_coupling_included": true, "bare_ionisation_energy_eV": 10.31, "bare_electron_affinity_eV": -0.0}, "fit": "1 cell of YF₃(111) on 2 of ThNiSn(110), with [10-1] along [1-1-2], in 60.5 Å² and 156 atoms; the film is strained by +4.1% and −2.2% in the plane and −0.4% along its normal", "values": {"valence_offset_eV": -7.16, "conduction_offset_eV": 2.93, "work_of_separation_J_per_m2": 1.17, "shortest_distance_across_A": 2.39, "interface_dipole_eV": -0.57, "alignment": "straddling (type I), with the lower conduction edge in ThNiSn and the higher valence edge in ThNiSn"}, "standard_errors": {}, "definitions": {"valence_offset_eV": "The film's valence edge less the substrate's.", "conduction_offset_eV": "The film's conduction edge less the substrate's.", "work_of_separation_J_per_m2": "The energy to part the interface into two relaxed slabs, with the film still strained.", "shortest_distance_across_A": "The shortest distance between an atom of the substrate and one of the film.", "interface_dipole_eV": "How far joining raises the film's levels against the substrate's, from where a common vacuum level puts them."}, "search": ["the learned potential PET-MAD, with D3's dispersion, relaxed 32 placings, and has a work of separation of 1.33 J/m² for this one", "ThNiSn ends, before relaxing and in one cell of its face, in ThNiSn, ThNiSn at 2.3 Å", "YF₃ ends, before relaxing and in one cell of its face, in F, F₃ at 0.5 Å, YF₂ at 1.1 Å, Y at 1.4 Å (the cut goes through a plane of F₂, and leaves it partly filled, with F)"], "other_endings": [], "bonding": "shortest distance across 2.39 Å (F–Th, the film's atom first); contacts within 1.17 times their covalent radii and 0.7 Å of both atoms' shortest: F–Th 5.0 per nm² at 2.39–2.41 Å, Y–Sn 3.3 per nm² at 3.25–3.58 Å, Y–Ni 1.7 per nm² at 3.57 Å", "structure": {"cell_A": [[4.626, 6.542, 0.0], [-4.626, 6.542, 0.0], [0.0, 0.0, 56.0]], "symbols": "Th Ni Sn Th Ni Sn Th Ni Sn Th Ni Sn Th Ni Sn Th Ni Sn Th Ni Sn Th Ni Sn Th Ni Sn Th Ni Sn Th Ni Sn Th Ni Sn Th Ni Sn Th Ni Sn Th Ni Sn Th Ni Sn Th Ni Sn Th Ni Sn Th Ni Sn Th Ni Sn F F F F Y F F Y Y F F Y F F F F F F F F Y F F Y Y F F Y F F F F F F F F Y F F Y Y F F Y F F F F F F F F Y F F Y Y F F Y F F F F F F F F Y F F Y Y F F Y F F F F F F F F Y F F Y Y F F Y F F F F", "substrate_atoms": 60, "positions_from_the_learned_potential_A": [[2.31, 3.35, 7.27], [-0.0, 1.61, 7.41], [-2.32, 6.66, 7.16], [-0.0, 0.03, 9.49], [2.31, 4.89, 9.51], [0.0, 9.85, 9.52], [2.31, 3.27, 11.83], [-0.0, 8.18, 11.83], [-2.31, 6.54, 11.83], [0.0, 6.54, 14.15], [2.31, 4.91, 14.15], [0.0, 3.27, 14.15], [2.31, 3.27, 16.46], [0.0, 1.64, 16.46], [-2.31, 6.54, 16.46], [0.0, 0.0, 18.77], [2.31, 4.91, 18.77], [0.0, 3.27, 18.77], [-2.31, 9.81, 21.08], [0.0, 1.64, 21.08], [-2.31, 6.54, 21.08], [0.0, 0.0, 23.4], [2.31, 4.91, 23.4], [0.0, 3.27, 23.4], [-2.28, 9.81, 25.72], [-0.0, 1.63, 25.66], [-2.28, 6.57, 25.73], [4.55, 6.56, 27.93], [2.33, 4.74, 27.75], [0.0, 3.3, 27.97], [-2.32, 3.35, 7.27], [-0.0, 8.15, 7.41], [2.31, 6.66, 7.16], [-0.0, 6.57, 9.49], [-2.32, 4.89, 9.51], [0.0, 3.31, 9.52], [-2.31, 3.27, 11.83], [-0.0, 1.64, 11.83], [2.31, 6.54, 11.83], [0.0, 13.08, 14.15], [-2.31, 4.91, 14.15], [-0.0, 9.81, 14.15], [2.31, 9.81, 16.46], [0.0, 8.18, 16.46], [2.31, 6.54, 16.46], [0.0, 6.54, 18.77], [-2.31, 4.91, 18.77], [-0.0, 9.81, 18.77], [2.31, 9.81, 21.08], [-0.0, 8.18, 21.08], [2.31, 6.54, 21.08], [0.0, 6.54, 23.4], [-2.31, 4.91, 23.4], [-0.0, 9.81, 23.4], [2.3, 9.82, 25.74], [0.01, 8.12, 25.82], [2.26, 6.55, 25.71], [-0.0, 6.51, 28.2], [-2.43, 4.93, 27.78], [0.06, 9.89, 28.17], [0.03, 3.38, 48.84], [-0.9, 11.27, 48.57], [-2.39, 5.09, 48.25], [0.23, 6.08, 48.34], [1.72, 4.62, 47.81], [-0.12, 8.74, 47.59], [-2.77, 8.72, 47.82], [-0.39, 1.86, 47.35], [-1.49, 6.96, 47.2], [-3.9, 6.57, 47.07], [2.61, 6.71, 46.95], [0.69, 10.75, 46.92], [2.35, 9.22, 46.59], [0.3, 3.79, 46.27], [-1.53, 10.56, 46.18], [-2.01, 5.2, 45.76], [0.14, 6.58, 45.7], [-0.48, 1.42, 45.19], [-2.23, 7.89, 45.2], [0.36, 9.23, 45.03], [1.92, 7.68, 44.74], [0.12, 11.82, 44.6], [1.88, 5.37, 44.46], [-0.35, 4.81, 44.29], [-1.39, 10.17, 43.95], [1.01, 3.05, 43.81], [-1.9, 3.15, 43.67], [-3.69, 7.26, 43.55], [-2.09, 5.73, 43.23], [0.43, 6.95, 43.13], [3.32, 7.02, 43.04], [-1.85, 8.28, 42.6], [0.25, 9.69, 42.49], [-0.29, 4.41, 42.05], [2.59, 4.48, 41.96], [0.49, 12.24, 41.86], [-2.53, 4.15, 41.56], [0.3, 1.73, 41.43], [2.04, 8.39, 41.3], [-0.18, 7.84, 41.15], [3.36, 6.63, 40.78], [1.14, 6.08, 40.63], [-1.75, 6.2, 40.5], [1.08, 3.77, 40.37], [-1.94, 8.77, 40.07], [0.59, 9.99, 39.97], [-1.16, 3.51, 39.88], [2.92, 4.78, 39.44], [-4.22, 6.19, 39.32], [-0.14, 7.45, 38.89], [2.74, 7.52, 38.8], [0.64, 2.19, 38.7], [-2.37, 7.19, 38.4], [0.45, 4.77, 38.27], [-2.44, 4.88, 38.13], [-0.03, 10.88, 37.98], [-1.11, 3.12, 37.62], [1.29, 9.12, 37.47], [-1.6, 9.23, 37.33], [1.23, 6.81, 37.2], [2.84, 5.27, 36.91], [-3.89, 6.48, 36.8], [-1.01, 6.55, 36.71], [3.08, 7.82, 36.28], [0.56, 2.68, 36.16], [0.01, 10.49, 35.72], [-1.74, 4.01, 35.63], [0.81, 5.23, 35.49], [2.4, 3.66, 35.28], [0.59, 7.8, 35.04], [-2.29, 7.89, 34.95], [0.1, 0.79, 34.87], [-0.94, 6.13, 34.49], [-3.18, 5.59, 34.26], [3.14, 5.72, 34.12], [1.35, 9.8, 34.07], [2.98, 8.31, 33.75], [0.88, 3.0, 33.65], [-0.9, 9.68, 33.49], [-1.52, 4.38, 32.99], [0.7, 5.67, 32.82], [0.19, 0.42, 32.62], [-1.47, 7.17, 32.55], [0.93, 8.31, 32.25], [2.59, 6.76, 32.01], [0.72, 10.81, 31.87], [2.45, 4.47, 31.4], [0.21, 3.66, 31.66], [-0.86, 9.21, 31.25], [-3.05, 8.56, 31.11], [-1.28, 2.16, 31.19], [-2.86, 6.12, 31.23], [-1.04, 5.05, 30.54], [1.42, 6.65, 30.07], [4.34, 6.37, 30.28], [-1.34, 7.39, 29.95]], "relaxed_positions_A": [[2.31, 3.35, 7.27], [-0.0, 1.61, 7.41], [-2.32, 6.66, 7.16], [-0.0, 0.03, 9.49], [2.31, 4.89, 9.51], [0.0, 9.85, 9.52], [2.31, 3.27, 11.83], [0.0, 8.18, 11.83], [-2.31, 6.54, 11.83], [0.0, 6.54, 14.15], [2.31, 4.91, 14.15], [0.0, 3.27, 14.15], [2.31, 3.27, 16.46], [0.0, 1.64, 16.46], [-2.31, 6.54, 16.46], [0.0, 0.0, 18.77], [2.31, 4.91, 18.77], [0.0, 3.27, 18.77], [-2.31, 9.81, 21.08], [0.0, 1.64, 21.08], [-2.31, 6.54, 21.08], [0.0, 0.0, 23.4], [2.31, 4.91, 23.4], [0.0, 3.27, 23.4], [-2.28, 9.82, 25.71], [-0.01, 1.61, 25.7], [-2.3, 6.59, 25.74], [4.51, 6.59, 27.92], [2.31, 4.81, 27.7], [0.0, 3.33, 27.99], [-2.32, 3.35, 7.27], [-0.0, 8.15, 7.41], [2.31, 6.66, 7.16], [-0.0, 6.57, 9.49], [-2.32, 4.89, 9.51], [0.0, 3.31, 9.52], [-2.31, 3.27, 11.83], [0.0, 1.64, 11.83], [2.31, 6.54, 11.83], [0.0, 13.08, 14.15], [-2.31, 4.91, 14.15], [0.0, 9.81, 14.15], [2.31, 9.81, 16.46], [0.0, 8.18, 16.46], [2.31, 6.54, 16.46], [0.0, 6.54, 18.77], [-2.31, 4.91, 18.77], [0.0, 9.81, 18.77], [2.31, 9.81, 21.08], [0.0, 8.18, 21.08], [2.31, 6.54, 21.08], [0.0, 6.54, 23.4], [-2.31, 4.91, 23.4], [0.0, 9.81, 23.4], [2.31, 9.84, 25.72], [0.02, 8.09, 25.77], [2.26, 6.57, 25.68], [0.01, 6.53, 28.15], [-2.38, 4.96, 27.79], [0.07, 9.92, 28.11], [0.03, 3.31, 48.81], [-0.9, 11.2, 48.53], [-2.39, 5.02, 48.22], [0.22, 6.01, 48.3], [1.71, 4.55, 47.78], [-0.12, 8.67, 47.56], [-2.78, 8.66, 47.78], [-0.39, 1.8, 47.31], [-1.49, 6.9, 47.16], [-3.91, 6.5, 47.03], [2.6, 6.64, 46.91], [0.68, 10.69, 46.88], [2.35, 9.16, 46.55], [0.29, 3.73, 46.23], [-1.53, 10.49, 46.14], [-2.02, 5.13, 45.73], [0.13, 6.52, 45.66], [-0.49, 1.35, 45.15], [-2.23, 7.83, 45.16], [0.36, 9.17, 44.99], [1.92, 7.61, 44.71], [0.12, 11.76, 44.56], [1.87, 5.3, 44.42], [-0.36, 4.74, 44.26], [-1.39, 10.1, 43.91], [1.01, 2.98, 43.78], [-1.9, 3.09, 43.63], [-3.7, 7.2, 43.51], [-2.09, 5.66, 43.19], [0.43, 6.88, 43.09], [3.31, 6.95, 43.0], [-1.86, 8.21, 42.57], [0.25, 9.63, 42.45], [-0.3, 4.34, 42.01], [2.58, 4.41, 41.92], [0.48, 12.17, 41.82], [-2.53, 4.09, 41.52], [0.3, 1.66, 41.39], [2.03, 8.32, 41.26], [-0.19, 7.78, 41.11], [3.36, 6.56, 40.74], [1.13, 6.02, 40.59], [-1.76, 6.13, 40.46], [1.07, 3.71, 40.33], [-1.94, 8.7, 40.03], [0.58, 9.92, 39.93], [-1.16, 3.45, 39.84], [2.92, 4.71, 39.4], [-4.23, 6.12, 39.29], [-0.15, 7.38, 38.85], [2.73, 7.45, 38.76], [0.63, 2.13, 38.66], [-2.38, 7.13, 38.36], [0.45, 4.7, 38.23], [-2.44, 4.82, 38.1], [-0.04, 10.81, 37.94], [-1.12, 3.06, 37.58], [1.29, 9.05, 37.43], [-1.6, 9.17, 37.3], [1.22, 6.74, 37.17], [2.84, 5.2, 36.87], [-3.89, 6.42, 36.77], [-1.01, 6.49, 36.68], [3.07, 7.75, 36.24], [0.55, 2.62, 36.12], [0.01, 10.42, 35.69], [-1.74, 3.95, 35.6], [0.8, 5.17, 35.48], [2.41, 3.62, 35.18], [0.58, 7.75, 35.04], [-2.28, 7.86, 34.93], [0.11, 0.77, 34.8], [-0.94, 6.07, 34.42], [-3.18, 5.55, 34.28], [3.15, 5.65, 34.13], [1.36, 9.77, 33.99], [2.95, 8.23, 33.76], [0.89, 2.95, 33.59], [-0.88, 9.64, 33.45], [-1.46, 4.29, 33.03], [0.7, 5.65, 32.8], [0.19, 0.37, 32.6], [-1.51, 7.08, 32.54], [0.91, 8.28, 32.24], [2.58, 6.73, 31.97], [0.76, 10.82, 31.87], [2.46, 4.44, 31.41], [0.2, 3.65, 31.55], [-0.83, 9.22, 31.16], [-3.02, 8.54, 31.1], [-1.29, 2.14, 31.25], [-2.9, 6.16, 31.11], [-1.15, 5.01, 30.56], [1.43, 6.63, 30.09], [4.26, 6.35, 30.29], [-1.25, 7.38, 29.99]], "largest_force_eV_per_A": 0.026}, "notes_on_the_results": {"warnings": ["Alone, the slab of ThNiSn has states deep in its gap, as a face that isn't fully reconstructed does. Its bare levels, the dipole and the work may therefore be far from a real surface's, and so may the line-up where the crystals hardly bond.", "YF₃'s bare levels, and so the dipole, are those of its partly filled plane, and may be far from a real surface's. So may the line-up, where the crystals hardly bond.", "The joined cell has next to no gap in r²SCAN, so the offsets depend on how the states there are filled.", "The crystals have begun to react or mix, and the values include that. These atoms have lost at least half of their shortest bonds to their own crystal, and are bonded to the other: 1 F of YF₃ (from Y to Th)."]}, "run_times": ["structure search with the learned potential PET-MAD and D3 (156 atoms): 503 s on 16 vCPUs (AMD EPYC).", "r²SCAN+rVV10 potentials and edges of a bulk crystal in our DFT code, 2 runs (3 to 16 atoms): 5 to 6 s each on 16 vCPUs (AMD EPYC).", "HSE06 band edges of a bulk crystal in our DFT code, 2 runs (3 to 16 atoms): 9 to 14 s each on 16 vCPUs (AMD EPYC, Intel Xeon).", "r²SCAN+rVV10 relaxation of a slab in our DFT code, 3 runs (60 to 156 atoms): 108 to 460 s each on 16 vCPUs (AMD EPYC, Intel Xeon).", "r²SCAN+rVV10 single point of a slab in our DFT code, 3 runs (60 to 156 atoms): 77 to 544 s each on 16 vCPUs (Intel Xeon)."]}